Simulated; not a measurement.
{"formula": "FrAuBr2Cl", "space_group": "I4/mmm", "property": "Bader charges", "method": {"name": "r²SCAN+rVV10, with Bader's analysis of the density", "program": "our DFT code", "known_error": "In our tests on over 100 crystals, our DFT code's and VASP's mean charges of an element differed by 0.01 e in the median, and by about 0.3 e at most, in perchlorates, where our DFT code's match a calculation with all the electrons."}, "notes": ["A Bader charge is not an oxidation state: in a salt it's usually smaller, and in an alloy it also counts how the atoms share the space.", "Our own script averages the atoms' charges, and gives any maximum of the density on a bond between two like atoms of a non-metal or metalloid to those atoms.", "The values leave out spin–orbit coupling.", "The remaining notes are on the crystal's structure and ground state.", "Nearly all the compounds of Fr from which the hull is built are copies of like elements' compounds, so a missing competing phase is likelier than usual."], "caution": "The crystal's structure or ground state is in some doubt; see the notes after the results.", "values": {"mean_charges_e": {"Fr": 0.88, "Au": 0.46, "Br": -0.39, "Cl": -0.55}, "mean_basin_volumes_Å3": {"Fr": 42.7, "Au": 21.2, "Br": 33.9, "Cl": 30.9}}, "structure": {"cell": {"a": 7.685, "c": 11.01}, "sites": [["Fr", "4d", 0, 0.5, 0.25], ["Au", "2a", 0, 0, 0], ["Au", "2b", 0, 0, 0.5], ["Br", "8h", 0.2289, 0.2289, 0], ["Cl", "4e", 0, 0, 0.2895]], "relaxed_in": "r²SCAN+rVV10", "starting_structure": "a guess, made by putting other elements into another crystal's structure, with its cell estimated from like compounds, by learned potentials and a fit to DFT's volumes"}, "ground_state": {"method": "r²SCAN+rVV10", "program": "our DFT code", "energy_above_hull_meV_per_atom": 0, "magnetic_order": "none"}, "notes_on_the_results": {"notes": ["The remaining notes are on the crystal's structure and ground state.", "In our tests on compounds of Rh, Ir, Pd, Pt or Au with oxygen or a halogen, so narrow a gap in r²SCAN+rVV10 was typically 45 to 65% narrower than HSE06's, which may itself be too wide."]}, "run_times": {"this_property": ["Our DFT code, r²SCAN+rVV10 single point with Bader charges (10 atoms, 5×5×5 k-mesh): 32 s on 4 vCPUs (Intel Xeon)."]}}